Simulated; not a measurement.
{"film": "amorphous InGaZnO₄", "defect": "an added N₂ molecule", "series": "N₂ molecules in amorphous InGaZnO₄, from site to site", "method": "Plane-wave PAW DFT in our DFT code, at the one k-point (¼, ¼, ¼) and at the film's own fixed lattice. r²SCAN found the structures, with the middle of a smooth cutoff at 330 eV in the searches and then at 540 eV. HSE06, DD-PBE0 and HISS are single points at those structures, at 510 eV. DD-PBE0 has 1/ε∞ = 0.276 of exact exchange, by the film's calculated ε∞, and HISS is a double range-separated hybrid. An even number of electrons was relaxed without spin, and then tested for a lower magnetic state in r²SCAN, but not in the hybrids. \"HSE06, relaxed\" is no single point, but has each structure converged again in HSE06. At each charge DFT relaxed starting structures about the site. Where a first round of those gave a form of the wanted sort, with an even number of electrons, a learned potential proposed more. The lowest form of that sort was taken, which needn't be the lowest in the cell. Where hops were searched, it then settled, step by step, into any lower minimum that it reaches with its charge kept, either over less than 0.2 eV or, if that minimum is no hop away, by a way no higher than its lowest hop. The film wasn't annealed about it. Only whole, neutral N₂ was searched. The first starts lay within about 3.5 Å of the chosen O, and were followed wherever they relaxed to. No dispersion correction was added, which would lower a molecule's energy in the film. Its turning and rattling are treated as harmonic vibrations, which is crude in a wide void. A formation energy counts from the free molecule at rest. The edges are from a 2×2×2 mesh through Γ. Electrons that spread over more than a quarter of the atoms are the band's, and give no value. Atoms' charges and spins, lengths and harmonic wavenumbers are r²SCAN's, the last with all but the defect's own atoms held. A free energy adds the ideal gases, those atoms' modes and an O₂'s spin states, less the chosen O's three modes for each O of the film that those atoms include or replace, and no other change in the film's vibrations or edges. To see whether the glass itself had relaxed, each of r²SCAN's forms was undone and relaxed, which can miss a gain. A form one hop away wasn't, and may include one. It's the end of a hop that was recorded, and others may end lower. In, Ga and Zn count as bonded to O, F or N within 2.65, 2.35 and 2.5 Å, and to Cl within 0.35 more. Two anions are bonded within 2.1 Å, or 2.3 with Cl. A metal's count of O leaves out an added O₂. Its bond to O is broken or made if it passes that length by 0.15 Å on both sides. Coordinates are in Å from the middle of the defect's anions, or from the O that has most of a lone hole, as are a form's distances to the chosen site and to other forms. The film's change leaves out any atom that is added or taken out, with its bonds.", "film's_making": "The film is modelled by 8 cubic, periodic and stoichiometric cells of 168 atoms, with no surface and no hydrogen of their own. A learned potential cooled each from a melt, at 10 K/ps from 1,900 to 700 K, at no pressure. r²SCAN relaxed the cells to zero pressure, though a cube keeps a shear stress of about 1 GPa, and aged them: it put a vacancy (neutral, and +2) or a proton at each O, or a hydride beside each metal atom, relaxed, undid that and relaxed again, and kept any form that was over 0.04 eV lower with no O–O or metal–metal bond. A wider search can still find lower ones. A sputtered or ALD film isn't made so, and its structure may differ.", "known_errors": "At 30 sites of ten such defects in three compositions, r²SCAN's search was repeated with up to twice the starts and other random shakes. Of their 55 forms, 51 kept their energy within 0.05 eV. The other four differed by 0.3 to 0.5 eV (20 to 35% of r²SCAN's mean gap), two each way, so a search can miss a lower form. In cells four times as large, relaxed again in r²SCAN at the lower cutoff and with no new search, 55 formation energies moved by 0.13 eV, and 39 levels by 0.12 (root mean squares; both about 9% of that gap). Those of charged added O, of two holes and of two trapped electrons moved by up to 0.5. At the same structures, 16 r²SCAN levels differed in VASP by 0.04 eV, and 47 formation energies by 0.08 (root mean squares; 3 and 6% of that gap).", "lab_check": "No energy or level of this defect in an amorphous film was compared with a measurement, so those and their trends with composition are unchecked.", "cell": {"atoms": "In24 Ga24 Zn24 O96", "side_Å": 12.93, "film's_density_g/cm³": 5.84}, "site": "cell 1, site 133, an O that was chosen beside its cell's widest void", "cell's_gap_eV": {"r²SCAN": 1.29, "HSE06": 2.4, "DD-PBE0": 3.35, "HISS": 3.29, "HSE06, relaxed": 2.44}, "charges": [{"charge": "0", "starting_structures": "27", "it_is": "an N₂ molecule", "bonds": ["N–N at 1.093 Å"], "its_anions": [{"atom": "N", "its_metals_(and_how_many_O_each_has)": "none", "Bader_charge_e": -0.03}, {"atom": "N", "its_metals_(and_how_many_O_each_has)": "none", "Bader_charge_e": -0.02}], "from_the_chosen_site_Å": 3.08, "film's_change": {"furthest_move": "O by 0.10 Å"}, "atoms_within_3.5_Å_xyz": "N -0.04 -0.52 -0.15; N 0.04 0.52 0.15; O -2.52 1.59 -0.80; O 2.50 1.44 -1.13; O -0.07 1.05 2.95; O 2.26 -1.65 -1.47; O -2.68 -1.31 -1.14; O -2.63 -0.30 1.95; Zn -2.83 -1.76 0.72; O 1.36 -3.00 1.13; Zn -3.06 1.34 1.02", "its_own_atoms'_wavenumbers_cm⁻¹": [2409, 205, 189, 136, 108, 96], "formation_energy_eV": {"r²SCAN": -0.01, "HSE06": 0.28, "DD-PBE0": 0.26, "HISS": 0.19, "HSE06, relaxed": 0.27}, "to_add_for_a_free_energy_eV": {"against": "1 bar of N₂", "100 °C": 0.56}}], "note_on_the_runs": "A run of rough relaxations has up to four, with the time of all and the steps of the longest.", "run_times": ["rough r²SCAN relaxations of a search, in our DFT code, 7 runs (170 atoms): 116 to 796 s each on 8 vCPUs (AMD EPYC, Intel Xeon).", "relaxations with a learned potential, and not DFT (170 atoms): 6 s on one shared H100.", "rough r²SCAN relaxations of a search, in our DFT code, 2 runs (168 atoms): 51 to 62 s each on 4 vCPUs (AMD EPYC).", "r²SCAN relaxation and single point, in our DFT code, 2 runs (168 to 170 atoms): 214 to 302 s each on 8 vCPUs (AMD EPYC, Intel Xeon).", "single points in HSE06, DD-PBE0, HISS, with the search for lower states, in our DFT code (170 atoms): 52 s on one H100.", "HSE06 relaxation and single point, in our DFT code (170 atoms): 24 s on one H100.", "r²SCAN force constants by finite differences, in our DFT code, 2 runs (168 to 170 atoms): 336 to 598 s each on 8 vCPUs (AMD EPYC, Intel Xeon).", "the molecule N₂ in each method, with its modes, in our DFT code (2 atoms): 578 s on 8 vCPUs (Intel Xeon).", "single points in HSE06, DD-PBE0, HISS, with the search for lower states, in our DFT code (168 atoms): 60 s on one H200.", "HSE06 relaxation and single point, in our DFT code (168 atoms): 20 s on one H200.", "single points in r²SCAN, HSE06, DD-PBE0, HISS, with the search for lower states, in our DFT code (168 atoms): 117 s on one H200.", "single points in HSE06, with the search for lower states, in our DFT code (168 atoms): 53 s on one H200."]}